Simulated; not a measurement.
{"formula": "RaRu2Xe5F22", "space_group": "Fmmm", "property": "Bader charges", "method": {"name": "r²SCAN, with Bader's analysis of the density", "program": "our DFT code", "known_error": "In our tests on over 100 crystals, our DFT code's and VASP's mean charges of an element differed by 0.01 e in the median, and by about 0.3 e at most, in perchlorates, where our DFT code's match a calculation with all the electrons."}, "notes": ["A Bader charge is not an oxidation state: in a salt it's usually smaller, and in an alloy it also counts how the atoms share the space.", "Our own script averages the atoms' charges, and gives any maximum of the density on a bond between two like atoms of a non-metal or metalloid to those atoms.", "The values leave out spin–orbit coupling.", "The remaining notes are on the crystal's structure and ground state.", "Nearly all the compounds of Ra from which the hull is built are copies of like elements' compounds, so a missing competing phase is likelier than usual.", "The magnetic orders were compared without spin–orbit coupling, which is strong on Ru, and can change which is lowest.", "r²SCAN can choose the wrong magnetic order, or give one to a crystal that really has none."], "caution": "The crystal's structure or ground state is in some doubt; see the notes after the results.", "structure": {"cell": {"a": 12.307, "b": 13.808, "c": 13.801}, "sites": [["Ra", "4a", 0, 0, 0], ["Ru", "8e", 0.25, 0.25, 0], ["Xe", "4b", 0, 0, 0.5], ["Xe", "8c", 0, 0.25, 0.25], ["Xe", "8d", 0.25, 0, 0.25], ["F", "8i", 0, 0, 0.3546], ["F", "16m", 0, 0.122, 0.1797], ["F", "16n", 0.1881, 0, 0.1152], ["F", "16o", 0.1242, 0.1734, 0], ["F", "32p", 0.1876, 0.1726, 0.4043]], "relaxed_in": "r²SCAN", "starting_structure": "a guess, made by putting other elements into another crystal's structure, with its cell estimated from like compounds, by learned potentials and a fit to DFT's volumes"}, "values": {"mean_charges_e": {"Ra": 1.85, "Ru": 2.54, "Xe": 1.26, "F": -0.6}, "mean_basin_volumes_Å3": {"Ra": 26.0, "Ru": 9.3, "Xe": 34.3, "F": 16.0}}, "ground_state": {"method": "r²SCAN", "program": "our DFT code", "energy_above_hull_meV_per_atom": 0, "magnetic_order": "ferromagnetic", "kind_of_order_is_decided_in_this_method": false}, "notes_on_the_results": {"notes": ["The basins leave out 3% of the cell, where the density is under 0.001 electrons per bohr³.", "The remaining notes are on the crystal's structure and ground state.", "The magnetic order is undecided, since the lowest states are too close to rank with confidence.", "The gap depends on the order: in r²SCAN and on the same k-points, another state, with opposed spins and no net moment, has a gap that is 0.05 eV wider.", "Without a U, the gap in r²SCAN of a compound with moments on an open d shell can be several times too narrow."]}, "run_times": {"this_property": ["Our DFT code, r²SCAN single point with Bader charges (30 atoms, 4×4×4 k-mesh, spin-polarised): 54 s on 16 vCPUs (Intel Xeon)."]}}